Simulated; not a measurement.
{"property": "how strain changes a point defect's energies", "host": "bixbyite In2O3", "formula": "In2O3", "defect": "Si on a site of In paired with Zn on a site of In", "symbol": "Si_In–Zn_In", "method": "Plane-wave PAW DFT, in a supercell of 160 sites with one k-point away from Γ, Gaussian smearing of 0.01 eV and no symmetry, at 0 K and without vibrations, dispersion or spin–orbit coupling. Each charge starts from its own lowest site, structure and spin, which a search of many sites, rebonded shapes and random moves had found in r²SCAN and HSE06, without strain and with an older build. HSE06 relaxed the atoms to 0.005 eV/Å without strain, and to 0.01 at each strain of the series. DD-r²SCAN and r²SCAN each moved the atoms again, without strain. Each method has its own lattice and elastic constants, and its cutoff's middle is 510 eV in HSE06, 570 eV in DD-r²SCAN and 570 eV in r²SCAN. DD-r²SCAN is a dielectric-dependent global hybrid on r²SCAN, whose 23.2% of exact exchange is the inverse of r²SCAN's optical permittivity. Each relaxed cell was searched for lower electronic states. A strained one starts from the unstrained structure and magnetic order, so another form may come lower under strain. Dipoles come from the stress less the perfect supercell's, averaged over the defect's own symmetry.", "known_error": "Against measurements, and as a share of their mean size, HSE06 missed the volumes of 12 dopants in Si, Ge, GaAs and diamond by 20% on average, the pressure shifts of 16 levels in Si, Ge, GaAs and InP by 19%, and the traceless dipoles of 6 defects in Si and diamond by 26%, with every clear sign right. Most of those levels' shifts are largely the band's own. No other host was checked, and so no oxide or nitride.", "definitions": "Strain and stress are positive in tension. The conventional cell's a lies along x and its b in the plane of x and y, and tensors are listed as xx, yy, zz, yz, xz and xy. The elastic dipole is minus the formation energy's slope in the strain, with the atoms' chemical potentials fixed. The relaxation volume is that energy's slope in the pressure, where 1 Å³ is 6.24 meV/GPa. It's the crystal's change of volume at a fixed number of sites. An atom's listed neighbours are only its nearest, and may leave out bonds that are over about a tenth longer. Under biaxial strain the crystal is a film on the named plane with a free face, and under uniaxial stress a bar along the named direction with free sides, both by linear elasticity. Slopes are for the printed orientation under each equivalent plane or direction. The series takes at each sign the one that lowers the energy most, as if the defect could turn. The values hold only for the printed form and its copies under the host's symmetry. Any form on an unlike site or along an unlike bond wasn't strained, though it can lie close in energy and have slopes of the other sign.", "notes": ["By the search it can also take the charge +1 and +2, at which it wasn't strained."], "host_crystal": {"space_group": "Ia-3", "a_b_c_Å": {"HSE06": [10.139, 10.139, 10.139], "DD-r²SCAN": [10.079, 10.079, 10.079], "r²SCAN": [10.157, 10.157, 10.157]}, "volume_per_atom_Å3": {"HSE06": 13.03, "DD-r²SCAN": 12.8, "r²SCAN": 13.1}, "bulk_modulus_GPa": {"HSE06": 171, "DD-r²SCAN": 186, "r²SCAN": 169}, "elastic_constants_in_HSE06_GPa": {"C11": 260, "C12": 127, "C44": 67}, "band_gap_eV": {"HSE06": 2.64, "DD-r²SCAN": 3.67, "r²SCAN": 1.67}, "gap_under_pressure_meV_per_GPa": {"HSE06": 37.1, "DD-r²SCAN": 35.6, "r²SCAN": 33.7}}, "states": [{"charge": 0, "net_spin_μB": 0, "structure_in_HSE06": {"point_group_within_0.1_Å": "1", "in_words": "One Zn has 5 O at 2.03 to 2.20 Å, and lies 0.17 Å from a site of In, which in the perfect crystal has 6 neighbours at a mean 2.19 Å. One Si has 4 O at 1.65 to 1.69 Å, and lies 0.29 Å from a site of In, which in the perfect crystal has 6 neighbours at a mean 2.19 Å. The host's other largest moves are O by 0.74 Å, O by 0.58 Å, O by 0.40 Å and O by 0.35 Å.", "nearest_atoms_Å": ["Zn -1.52 0.08 -1.31", "Si 1.52 -0.08 1.31", "O 0.59 -0.95 0.26", "O 2.54 -0.85 2.42", "O 0.61 0.99 2.25", "O 2.39 1.00 0.35", "O 0.08 1.01 -2.17", "O -2.45 -1.16 0.10", "O -2.67 1.20 -2.70", "O -2.21 1.58 0.08", "O -2.18 -1.56 -2.62", "O -0.16 -1.72 2.72", "O 3.19 -1.73 -0.14"]}, "Bader_charges_and_volumes_in_HSE06": "Zn +1.37 e and 10.5 Å³; Si +3.27 e and 3.0 Å³; the perfect host's In +1.97 e and 12.1 Å³; the perfect host's O -1.32 e and 13.6 Å³", "elastic_dipole_eV": {"HSE06": [-9.2, -15.9, -10.9, 0.0, -1.3, -1.7], "DD-r²SCAN": [-10.3, -17.3, -12.0, 0.1, -1.3, -1.8], "r²SCAN": [-10.0, -16.6, -11.6, 0.1, -1.2, -1.8]}, "relaxation_volume_Å3": {"HSE06": -11.2, "DD-r²SCAN": -11.4, "r²SCAN": -12.1}, "slopes_of_the_formation_energy": {"meV_per_%_of_biaxial_strain": {"(0 0 1)": {"HSE06": 145, "DD-r²SCAN": 154, "r²SCAN": 150}, "(0 1 0)": {"HSE06": 45, "DD-r²SCAN": 48, "r²SCAN": 51}, "(1 0 0)": {"HSE06": 179, "DD-r²SCAN": 189, "r²SCAN": 182}}, "meV_per_%_of_strain_under_uniaxial_stress": {"[1 1 0]": {"HSE06": 72, "DD-r²SCAN": 77, "r²SCAN": 74}, "[1 -1 0]": {"HSE06": 26, "DD-r²SCAN": 29, "r²SCAN": 27}, "[1 0 -1]": {"HSE06": -1, "DD-r²SCAN": -1, "r²SCAN": 2}, "[1 0 1]": {"HSE06": 32, "DD-r²SCAN": 34, "r²SCAN": 33}, "[0 1 -1], [0 1 1]": {"HSE06": 60, "DD-r²SCAN": 65, "r²SCAN": 62}}}}], "agreement_of_the_methods": "Each of the defect's volumes and slopes has 3 methods. Of the 8 that aren't close to zero, they agree on every sign, and their range is a median 7% of the largest size.", "series_in_HSE06": {"hydrostatic_pressure": {"volume_change_%": [-1.5, 0.0, 1.5], "pressure_GPa": [2.66, 0.0, -2.47], "band_gap_eV": [2.734, 2.637, 2.543], "charge_0": {"change_in_formation_energy_meV": [-190, 0, 170], "mean_distance_from_Zn_to_its_5_nearest_O_Å": [2.113, 2.123, 2.133], "mean_distance_from_Si_to_its_4_nearest_O_Å": [1.679, 1.68, 1.682]}}, "biaxial_strain_on_(0 0 1)_unless_another_is_named": {"strain_%": [-2.0, -1.0, 0.0, 1.0, 2.0], "stress_GPa": [-5.54, -2.7, 0.0, 2.56, 4.99], "volume_change_per_unit_strain": 1.02, "band_gap_eV": [2.72, 2.685, 2.637, 2.558, 2.467], "charge_0": {"plane": ["(1 0 0)", "(1 0 0)", null, "(0 1 0)", "(0 1 0)"], "change_in_formation_energy_meV": [-403, -190, 0, 34, 48], "mean_distance_from_Zn_to_its_5_nearest_O_Å": [2.106, 2.114, 2.123, 2.13, 2.138], "mean_distance_from_Si_to_its_4_nearest_O_Å": [1.676, 1.678, 1.68, 1.68, 1.679]}}, "uniaxial_stress_along_[1 1 0]_unless_another_is_named": {"strain_%": [-1.0, 0.0, 1.0], "stress_GPa": [-1.81, 0.0, 1.74], "volume_change_per_unit_strain": 0.35, "band_gap_eV": [2.654, 2.637, 2.612], "charge_0": {"direction": ["[1 1 0]", null, "[1 0 -1]"], "change_in_formation_energy_meV": [-76, 0, -6], "mean_distance_from_Zn_to_its_5_nearest_O_Å": [2.117, 2.123, 2.128], "mean_distance_from_Si_to_its_4_nearest_O_Å": [1.679, 1.68, 1.68]}}}, "run_times": ["HSE06 relaxation and search for lower states of the perfect supercell, in the DFT code (160 atoms): 33 s on one H200.", "HSE06 relaxation and search for lower states, in the DFT code (160 atoms): 41 s on one H100.", "HSE06 relaxations and searches for lower states under strain of the perfect supercell, in the DFT code (160 atoms): 53 s on one H100.", "HSE06 relaxations and searches for lower states under strain of the perfect supercell, in the DFT code, 4 runs (160 atoms): 62 to 111 s each on one H200.", "HSE06 relaxations and searches for lower states under strain, in the DFT code (160 atoms): 243 s on one H100.", "DD-r²SCAN relaxation and search for lower states of the perfect supercell, in the DFT code (160 atoms): 50 s on one H100.", "DD-r²SCAN relaxation and search for lower states, in the DFT code (160 atoms): 62 s on one H100.", "r²SCAN relaxation and search for lower states of the perfect supercell, in the DFT code (160 atoms): 91 s on 16 vCPUs (AMD EPYC).", "r²SCAN relaxation and search for lower states, in the DFT code (160 atoms): 135 s on 16 vCPUs (Intel Xeon 6975P-C)."]}